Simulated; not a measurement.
{"formula": "Cs3CmF6", "space_group": "P2_1/c", "property": "Bader charges", "method": {"name": "r²SCAN, with Bader's analysis of the density", "program": "our DFT code", "known_error": "In our tests on over 100 crystals, our DFT code's and VASP's mean charges of an element differed by 0.01 e in the median, and by about 0.3 e at most, in perchlorates, where our DFT code's match a calculation with all the electrons."}, "notes": ["A Bader charge is not an oxidation state: in a salt it's usually smaller, and in an alloy it also counts how the atoms share the space.", "Our own script averages the atoms' charges, and gives any maximum of the density on a bond between two like atoms of a non-metal or metalloid to those atoms.", "The values leave out spin–orbit coupling.", "The remaining notes are on the crystal's structure and ground state.", "Nearly all the compounds of Cm from which the hull is built are copies of like elements' compounds, so a missing competing phase is likelier than usual.", "The gap of a halide in r²SCAN is typically 25 to 35% too narrow, by our tests.", "With spin–orbit coupling a gap in r²SCAN is usually too narrow, so it needn't be nearer the real one than the gap without.", "r²SCAN can choose the wrong magnetic order, or give one to a crystal that really has none."], "caution": "The crystal's structure or ground state is in some doubt; see the notes after the results.", "structure": {"cell": {"a": 6.966, "b": 7.23, "c": 12.032, "beta": 124.87}, "sites": [["Cs", "2a", 0, 0, 0], ["Cs", "4e", 0.2306, 0.0463, 0.7466], ["Cm", "2d", 0.5, 0, 0.5], ["F", "4e", 0.1921, 0.1757, 0.4554], ["F", "4e", 0.2612, 0.7465, 0.4304], ["F", "4e", 0.3911, 0.0553, 0.2847]], "relaxed_in": "r²SCAN", "starting_structure": "a guess, made by putting other elements into another crystal's structure, with its cell estimated from like compounds, by learned potentials and a fit to DFT's volumes"}, "values": {"mean_charges_e": {"Cs": 0.92, "Cm": 2.27, "F": -0.84}, "mean_basin_volumes_Å3": {"Cs": 37.3, "Cm": 18.0, "F": 19.0}}, "ground_state": {"method": "r²SCAN", "program": "our DFT code", "energy_above_hull_meV_per_atom": 18, "magnetic_order": "ferromagnetic", "kind_of_order_is_decided_in_this_method": false}, "notes_on_the_results": {"notes": ["The remaining notes are on the crystal's structure and ground state.", "The magnetic order is undecided, since the lowest states are too close to rank with confidence.", "The gap depends on the order: in r²SCAN and on the same k-points, another state, with opposed spins and no net moment, has a gap that is 0.06 eV wider."]}, "run_times": {"this_property": ["Our DFT code, r²SCAN single point with Bader charges (20 atoms, 90 k-points, spin-polarised): 53 s on 16 vCPUs (Intel Xeon)."]}}